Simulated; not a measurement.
{"material": "Pnma MoGe₂(001) on P2₁/c ZrO₂(11-1)", "family": "metals on semiconductors and insulators", "design": {"substrate": "ZrO2", "film": "MoGe2", "fit": 1}, "method": "One abrupt interface between two stoichiometric slabs in vacuum, at 0 K, with the film strained to the substrate. Indices are on the axes of each space group's standard setting. Each crystal was relaxed beforehand in r²SCAN+rVV10 in VASP. The learned potential PET-MAD ranked its faces and endings, and with D3 chose the arrangement, and but for magnetic metals and some other magnets set the film's thinning and inner displacements and each slab's far face, which DFT holds as they are. r²SCAN+rVV10 in our DFT code (PAW, 480 eV, dipole correction) relaxed up to 6 Å on each side of the interface, and the same atoms of each slab alone, for up to three pairs of endings. The values are those of the pair with the highest work of separation less the cost of its two cuts, which is the potential's less what the bare slabs gain in DFT. Band edges are those of the unstrained bulk crystals in HSE06, plus any spin–orbit shift from r²SCAN in VASP, lined up by the atoms' potentials in each slab's middle, and followed to the interface along any field there.", "check_against_measurements": {"summary": "The barriers were compared with published measurements on 249 pairs, whatever face was measured and with a pair's two barriers related by its measured gap, and were 0.45 eV off for electrons and 0.53 for holes (root mean square), with the largest misses on wide gaps. Their differences between two substrates under one metal beat predicting none, though for electrons only narrowly without the gaps of over 5 eV, but those between two metals on one substrate didn't: they were 0.44 eV off against 0.38, though 70% of those measured at 0.2 eV or more had the right sign. The works were compared with those of 62 pairs, mostly from liquid drops on ceramics or glass and then raised by 28% (the median by which the solid metals' calculated surface energies exceed their liquids' measured surface tensions), and were 0.76 J/m² too high on average, most of all on nitrides, SiC and diamond, and their differences were worse than predicting none (1.04 against 0.54 J/m²). The dipole is unchecked. Where two metals' barriers were calculated to differ by 0.65 eV or more, the measured difference was typically a third of that, so a ranking of metals is the calculation's, and may not hold in real contacts. The 25 electron barriers that were calculated at 0.6 eV or less, with 1.5 eV or more for holes, were 0.5 eV too low on average. About a fifth of the library was added after this comparison: most of its magnets, ordered alloys and semimetals, every crystal of over 24 atoms, and those with Pr, Nd or a noble gas. Eleven electron barriers with those metals, seven of them Cr's, were then 0.77 eV off, or 0.43 without Cr on BN, which was 2.2 eV too low. Three more were stopped unfinished.", "properties": {"electron barrier": {"bar": "missed, with an error in a change of substrate of 0.63 eV, against a bar of 0.40 and 1.31 for predicting no change", "least_change_taken_as_resolved": "0.65 eV"}, "hole barrier": {"bar": "missed, with an error in a change of substrate of 0.80 eV, against a bar of 0.40 and 1.71 for predicting no change", "least_change_taken_as_resolved": "0.8 eV"}}, "failed": {"a barrier's change between two metals on one substrate": "an error of 0.44 eV, against a bar of 0.40 and 0.38 for predicting no change", "work of separation": "an error in a change of 1.04 J/m², against a bar of 0.45 and 0.54 for predicting no change"}}, "known_limit": "Against measurements of liquid metals on crystals with a gap, this method's works of separation did worse than predicting no change. They are those of ideal, clean faces, and can be many times the measured ones, above all on diamond, SiC and nitrides.", "warnings": ["Nothing tests how far the two crystals would react in time, or whether this interface could be grown. Other faces, endings or oxygen contents can give very different values."], "substrate": {"formula": "ZrO2", "space_group": "P2_1/c", "lattice_lengths_A": [5.141, 5.22, 5.318], "face": "(11-1)", "cells_in_the_ending": 1, "outer_planes_before_relaxing": "O, O₂ at 0.5 Å, Zr₂O at 1.0 Å, Zr₂O at 1.4 Å", "on_the_relaxed_bare_face": "each element's outermost atom lies at a depth of 0.0 Å for O and 0.9 Å for Zr", "hse06_gap_eV": 5.2, "r2scan_rvv10_gap_without_spin_orbit_coupling_eV": 4.13, "spin_orbit_coupling_included": true, "bare_ionisation_energy_eV": 7.84, "bare_electron_affinity_eV": 2.64}, "film": {"formula": "MoGe2", "space_group": "Pnma", "lattice_lengths_A": [6.334, 3.451, 8.56], "face": "(001)", "cells_in_the_ending": 1, "outer_planes_before_relaxing": "Ge, Mo at 0.3 Å, Mo at 1.7 Å, Ge at 2.0 Å", "on_the_relaxed_bare_face": "each element's outermost atom lies at a depth of 0.0 Å for Ge and 0.3 Å for Mo", "note": "The lattice lengths are the unstrained crystal's, and the bare levels the strained film's.", "bare_work_function_eV": 4.29}, "fit": "2 cells of MoGe₂(001) on 1 of ZrO₂(11-1), with [010] along [101], in 44.5 Å² and 108 atoms; the film is strained by +3.9% and −2.1% in the plane and −0.1% along its normal", "values": {"electron_barrier_eV": 1.27, "hole_barrier_eV": 3.93, "work_of_separation_J_per_m2": 1.65, "shortest_distance_across_A": 2.02, "interface_dipole_eV": 0.38}, "standard_errors": {}, "definitions": {"electron_barrier_eV": "The substrate's conduction edge less the Fermi level.", "hole_barrier_eV": "The Fermi level less the substrate's valence edge.", "work_of_separation_J_per_m2": "The energy to part the interface into two relaxed slabs, with the film still strained.", "shortest_distance_across_A": "The shortest distance between an atom of the substrate and one of the film.", "interface_dipole_eV": "How far joining raises the film's levels against the substrate's, from where a common vacuum level puts them."}, "search": ["the learned potential PET-MAD, with D3's dispersion, relaxed 32 placings of 2 pairs of endings, and has a work of separation of 1.67 J/m² for this one", "ZrO₂ ends, before relaxing and in one cell of its face, in O, O₂ at 0.5 Å, Zr₂O at 1.0 Å, Zr₂O at 1.4 Å", "MoGe₂ ends, before relaxing and in one cell of its face, in Ge, Mo at 0.3 Å, Mo at 1.7 Å, Ge at 2.0 Å"], "other_endings": ["in the same DFT with MoGe₂ ending in Ge, Ge at 0.7 Å, Ge at 1.5 Å, Mo at 1.8 Å, which ranks 0.62 J/m² behind: electron barrier 1.92 eV, hole barrier 3.28 eV, dipole +0.74 eV and work of separation 0.97 J/m², with a bare work function of 5.30 eV for MoGe₂ and Ge–O nearest across (its joined cell's furthest atom, of Ge, moved 0.48 Å)"], "bonding": "shortest distance across 2.02 Å (Mo–O, the film's atom first); contacts within 1.17 times their covalent radii and 0.7 Å of both atoms' shortest: Mo–O 4.5 per nm² at 2.02–2.14 Å, Ge–O 2.2 per nm² at 2.06 Å, Ge–Zr 4.5 per nm² at 3.15–3.21 Å", "structure": {"cell_A": [[6.774, 0.0, 0.0], [3.25, 6.566, 0.0], [0.0, 0.0, 46.08]], "symbols": "O O O Zr O Zr Zr O Zr O O O O O O Zr O Zr Zr O Zr O O O O O O Zr O Zr Zr O Zr O O O O O O Zr O Zr Zr O Zr O O O O O O Zr O Zr Zr O Zr O O O O O O Zr O Zr Zr O Zr O O O Ge Ge Ge Mo Mo Ge Ge Ge Ge Mo Mo Ge Ge Ge Ge Mo Mo Ge Ge Ge Ge Mo Mo Ge Ge Ge Ge Mo Mo Ge Ge Ge Ge Mo Mo Ge", "substrate_atoms": 72, "positions_from_the_learned_potential_A": [[4.4, 2.14, 7.13], [1.41, 1.27, 7.58], [6.15, 4.51, 7.66], [6.16, 2.23, 8.02], [6.01, 0.11, 8.06], [4.51, 5.89, 8.3], [7.93, 5.18, 8.57], [3.12, 4.3, 8.28], [3.01, 2.24, 8.56], [3.23, 0.07, 9.09], [7.78, 3.2, 9.27], [4.98, 2.36, 9.63], [4.26, 6.18, 10.26], [8.24, 5.46, 10.66], [2.77, 2.03, 10.85], [6.24, 6.39, 11.2], [6.05, 4.34, 11.34], [8.02, 3.4, 11.43], [4.73, 2.78, 11.62], [6.7, 1.85, 11.75], [9.74, 6.4, 11.89], [3.22, 4.19, 12.21], [4.5, 0.75, 12.39], [4.93, 6.53, 12.77], [7.8, 3.82, 13.46], [4.98, 3.03, 13.83], [9.51, 6.17, 14.02], [2.99, 3.96, 14.35], [2.79, 1.92, 14.51], [4.75, 1.02, 14.62], [1.48, 0.35, 14.78], [6.69, 6.01, 14.88], [6.49, 3.98, 15.04], [6.74, 1.76, 15.37], [4.5, 4.9, 15.56], [8.45, 4.11, 15.94], [4.55, 1.4, 16.62], [1.73, 0.62, 17.0], [6.26, 3.75, 17.19], [6.51, 1.54, 17.52], [9.56, 6.07, 17.68], [4.75, 5.17, 17.78], [8.25, 4.5, 17.94], [3.44, 3.6, 18.05], [3.24, 1.56, 18.21], [6.74, 5.91, 18.54], [1.25, 2.48, 18.73], [5.2, 1.7, 19.11], [4.55, 5.55, 19.79], [8.49, 4.77, 20.19], [3.01, 1.34, 20.36], [6.51, 5.7, 20.67], [6.32, 3.68, 20.92], [1.5, 2.74, 20.94], [5.0, 2.09, 21.09], [6.93, 1.19, 21.16], [3.24, 5.72, 21.35], [3.48, 3.49, 21.72], [4.77, 0.08, 21.91], [5.17, 5.99, 22.25], [8.1, 2.91, 23.0], [5.22, 2.28, 23.32], [3.02, 5.44, 23.49], [3.25, 3.21, 23.86], [3.13, 1.19, 24.36], [5.03, 0.26, 24.05], [4.98, 6.18, 24.26], [6.94, 5.26, 24.06], [6.79, 3.29, 24.58], [6.91, 1.04, 24.92], [4.81, 4.15, 25.01], [1.92, 3.59, 25.4], [6.79, 0.55, 38.95], [4.96, 5.37, 38.21], [6.74, 3.29, 37.16], [5.08, 1.3, 37.0], [5.02, 4.64, 35.65], [6.8, 0.12, 35.34], [5.07, 2.11, 34.56], [6.73, 3.87, 33.81], [4.99, 5.87, 33.07], [6.78, 1.36, 32.74], [6.7, 4.64, 31.41], [5.08, 2.58, 30.97], [6.79, 0.52, 30.26], [5.04, 5.3, 29.53], [6.72, 3.14, 27.91], [5.08, 1.29, 28.43], [4.98, 4.76, 27.05], [6.82, 0.13, 26.83], [3.4, 0.55, 38.95], [8.35, 5.37, 38.21], [3.36, 3.29, 37.16], [1.7, 1.3, 37.0], [8.41, 4.64, 35.65], [3.41, 0.12, 35.34], [1.68, 2.11, 34.56], [3.34, 3.87, 33.81], [8.38, 5.87, 33.07], [3.39, 1.36, 32.74], [3.32, 4.63, 31.38], [1.65, 2.57, 30.98], [3.41, 0.56, 30.3], [8.33, 5.29, 29.52], [3.35, 3.39, 28.58], [1.7, 1.3, 28.46], [8.45, 4.74, 27.05], [3.42, 0.01, 27.01]], "relaxed_positions_A": [[4.4, 2.14, 7.13], [1.41, 1.27, 7.58], [6.15, 4.51, 7.66], [6.16, 2.23, 8.02], [6.01, 0.11, 8.06], [4.51, 5.89, 8.3], [7.93, 5.18, 8.57], [3.12, 4.3, 8.28], [3.01, 2.24, 8.56], [3.23, 0.07, 9.09], [7.78, 3.2, 9.27], [4.98, 2.36, 9.63], [4.26, 6.18, 10.26], [8.24, 5.46, 10.66], [2.77, 2.03, 10.85], [6.24, 6.39, 11.2], [6.05, 4.34, 11.34], [8.02, 3.4, 11.43], [4.73, 2.78, 11.62], [6.7, 1.85, 11.75], [9.74, 6.4, 11.89], [3.22, 4.19, 12.21], [4.5, 0.75, 12.39], [4.93, 6.53, 12.77], [7.8, 3.82, 13.46], [4.98, 3.03, 13.83], [9.51, 6.17, 14.02], [2.99, 3.96, 14.35], [2.79, 1.92, 14.51], [4.75, 1.02, 14.62], [1.48, 0.35, 14.78], [6.69, 6.01, 14.88], [6.49, 3.98, 15.04], [6.74, 1.76, 15.37], [4.5, 4.9, 15.56], [8.45, 4.11, 15.94], [4.55, 1.4, 16.62], [1.73, 0.62, 17.0], [6.26, 3.75, 17.19], [6.51, 1.54, 17.52], [9.56, 6.07, 17.68], [4.75, 5.17, 17.78], [8.25, 4.5, 17.94], [3.44, 3.6, 18.05], [3.24, 1.56, 18.21], [6.74, 5.91, 18.54], [1.25, 2.48, 18.73], [5.2, 1.7, 19.11], [4.55, 5.55, 19.79], [8.49, 4.76, 20.18], [3.01, 1.35, 20.36], [6.5, 5.7, 20.69], [6.31, 3.67, 20.92], [1.5, 2.74, 20.97], [5.0, 2.1, 21.12], [6.93, 1.19, 21.16], [3.23, 5.72, 21.35], [3.48, 3.49, 21.73], [4.77, 0.08, 21.9], [5.16, 5.98, 22.22], [8.11, 2.91, 23.02], [5.21, 2.29, 23.35], [3.01, 5.43, 23.49], [3.24, 3.21, 23.88], [3.11, 1.18, 24.3], [5.03, 0.25, 24.07], [4.97, 6.18, 24.25], [6.93, 5.23, 23.97], [6.76, 3.3, 24.6], [6.93, 1.04, 24.9], [4.8, 4.18, 25.04], [1.9, 3.57, 25.47], [6.84, 0.74, 38.78], [5.01, 5.56, 38.04], [6.8, 3.48, 36.99], [5.14, 1.49, 36.83], [5.07, 4.83, 35.48], [6.85, 0.31, 35.18], [5.12, 2.3, 34.39], [6.78, 4.06, 33.65], [5.04, 6.06, 32.91], [6.83, 1.55, 32.57], [6.76, 4.82, 31.2], [5.11, 2.79, 30.86], [6.85, 0.79, 30.13], [5.04, 5.58, 29.43], [6.78, 3.56, 28.62], [5.14, 1.54, 28.3], [5.21, 4.96, 26.98], [6.84, 0.22, 26.8], [3.45, 0.74, 38.78], [8.4, 5.56, 38.04], [3.41, 3.48, 36.99], [1.75, 1.49, 36.83], [8.46, 4.83, 35.48], [3.47, 0.31, 35.18], [1.73, 2.3, 34.39], [3.4, 4.06, 33.65], [8.43, 6.06, 32.91], [3.44, 1.55, 32.57], [3.37, 4.82, 31.2], [1.73, 2.78, 30.85], [3.47, 0.79, 30.12], [8.44, 5.57, 29.39], [3.4, 3.58, 28.51], [1.75, 1.53, 28.33], [8.31, 4.91, 26.93], [3.5, 0.31, 26.82]], "largest_force_eV_per_A": 0.043}, "run_times": ["structure search with the learned potential PET-MAD and D3 (108 atoms): 235 s on 16 vCPUs (AMD EPYC).", "r²SCAN+rVV10 potentials and edges of a bulk crystal in our DFT code (12 atoms): 6 s on 16 vCPUs (AMD EPYC).", "HSE06 band edges of a bulk crystal in our DFT code (12 atoms): 7 s on 16 vCPUs (AMD EPYC).", "r²SCAN+rVV10 relaxation of a slab in our DFT code, 5 runs (36 to 108 atoms): 104 to 1,318 s each on 16 vCPUs (AMD EPYC).", "r²SCAN+rVV10 single point of a slab in our DFT code, 5 runs (36 to 108 atoms): 51 to 308 s each on 16 vCPUs (AMD EPYC, Intel Xeon)."]}